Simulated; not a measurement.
{"material": "P6₂22 TaGe₂(0001) on P3₁21 Te(10-10)", "family": "metals on semiconductors and insulators", "design": {"substrate": "Te", "film": "TaGe2", "fit": 1}, "method": "One abrupt interface between two stoichiometric slabs in vacuum, at 0 K, with the film strained to the substrate. Indices are on the axes of each space group's standard setting. Each crystal was relaxed beforehand in r²SCAN+rVV10 in VASP. The learned potential PET-MAD ranked its faces and endings, and with D3 chose the arrangement, and but for magnetic metals and some other magnets set the film's thinning and inner displacements and each slab's far face, which DFT holds as they are. r²SCAN+rVV10 in our DFT code (PAW, 480 eV, dipole correction) relaxed up to 6 Å on each side of the interface, and the same atoms of each slab alone, for up to three pairs of endings. The values are those of the pair with the highest work of separation less the cost of its two cuts, which is the potential's less what the bare slabs gain in DFT. Band edges are those of the unstrained bulk crystals in HSE06, plus any spin–orbit shift from r²SCAN in VASP, lined up by the atoms' potentials in each slab's middle, and followed to the interface along any field there.", "check_against_measurements": {"summary": "The barriers were compared with published measurements on 249 pairs, whatever face was measured and with a pair's two barriers related by its measured gap, and were 0.45 eV off for electrons and 0.53 for holes (root mean square), with the largest misses on wide gaps. Their differences between two substrates under one metal beat predicting none, though for electrons only narrowly without the gaps of over 5 eV, but those between two metals on one substrate didn't: they were 0.44 eV off against 0.38, though 70% of those measured at 0.2 eV or more had the right sign. The works were compared with those of 62 pairs, mostly from liquid drops on ceramics or glass and then raised by 28% (the median by which the solid metals' calculated surface energies exceed their liquids' measured surface tensions), and were 0.76 J/m² too high on average, most of all on nitrides, SiC and diamond, and their differences were worse than predicting none (1.04 against 0.54 J/m²). The dipole is unchecked. Where two metals' barriers were calculated to differ by 0.65 eV or more, the measured difference was typically a third of that, so a ranking of metals is the calculation's, and may not hold in real contacts. The 25 electron barriers that were calculated at 0.6 eV or less, with 1.5 eV or more for holes, were 0.5 eV too low on average. About a fifth of the library was added after this comparison: most of its magnets, ordered alloys and semimetals, every crystal of over 24 atoms, and those with Pr, Nd or a noble gas. Eleven electron barriers with those metals, seven of them Cr's, were then 0.77 eV off, or 0.43 without Cr on BN, which was 2.2 eV too low. Three more were stopped unfinished.", "properties": {"electron barrier": {"bar": "missed, with an error in a change of substrate of 0.63 eV, against a bar of 0.40 and 1.31 for predicting no change", "least_change_taken_as_resolved": "0.65 eV"}, "hole barrier": {"bar": "missed, with an error in a change of substrate of 0.80 eV, against a bar of 0.40 and 1.71 for predicting no change", "least_change_taken_as_resolved": "0.8 eV"}}, "failed": {"a barrier's change between two metals on one substrate": "an error of 0.44 eV, against a bar of 0.40 and 0.38 for predicting no change", "work of separation": "an error in a change of 1.04 J/m², against a bar of 0.45 and 0.54 for predicting no change"}}, "known_limit": "Against measurements of liquid metals on crystals with a gap, this method's works of separation did worse than predicting no change. They are those of ideal, clean faces, and can be many times the measured ones, above all on diamond, SiC and nitrides.", "warnings": ["Nothing tests how far the two crystals would react in time, or whether this interface could be grown. Other faces, endings or oxygen contents can give very different values."], "caution": "Some of these results are doubtful; see the notes after them.", "substrate": {"formula": "Te", "space_group": "P3_121", "lattice_lengths_A": [4.467, 4.467, 5.95], "face": "(10-10)", "cells_in_the_ending": 1, "outer_planes_before_relaxing": "Te, Te at 1.0 Å, Te at 2.1 Å", "hse06_gap_eV": 0.41, "r2scan_rvv10_gap_without_spin_orbit_coupling_eV": 0.34, "spin_orbit_coupling_included": true, "bare_ionisation_energy_eV": 4.71, "bare_electron_affinity_eV": 4.3}, "film": {"formula": "TaGe2", "space_group": "P6_222", "lattice_lengths_A": [4.948, 4.948, 6.731], "face": "(0001)", "cells_in_the_ending": 1, "outer_planes_before_relaxing": "TaGe₂, TaGe₂ at 2.2 Å", "on_the_relaxed_bare_face": "each element's outermost atom lies at a depth of 0.0 Å for Ge and 0.4 Å for Ta", "note": "The lattice lengths are the unstrained crystal's, and the bare levels the strained film's.", "bare_work_function_eV": 4.42}, "fit": "5 cells of TaGe₂(0001) on 4 of Te(10-10), with [1-100] along [1-210], in 106.3 Å² and 162 atoms; the film is strained by +4.2% and −3.8% in the plane and +0.1% along its normal", "values": {"electron_barrier_eV": 0.34, "hole_barrier_eV": 0.07, "work_of_separation_J_per_m2": 1.38, "shortest_distance_across_A": 2.63, "interface_dipole_eV": -0.21}, "standard_errors": {}, "definitions": {"electron_barrier_eV": "The substrate's conduction edge less the Fermi level.", "hole_barrier_eV": "The Fermi level less the substrate's valence edge.", "work_of_separation_J_per_m2": "The energy to part the interface into two relaxed slabs, with the film still strained.", "shortest_distance_across_A": "The shortest distance between an atom of the substrate and one of the film.", "interface_dipole_eV": "How far joining raises the film's levels against the substrate's, from where a common vacuum level puts them."}, "search": ["the learned potential PET-MAD, with D3's dispersion, relaxed 32 placings, and has a work of separation of 1.45 J/m² for this one", "Te ends, before relaxing and in one cell of its face, in Te, Te at 1.0 Å, Te at 2.1 Å", "TaGe₂ ends, before relaxing and in one cell of its face, in TaGe₂, TaGe₂ at 2.2 Å", "TaGe₂ is chiral, and the search may have laid it in either hand"], "other_endings": [], "bonding": "shortest distance across 2.63 Å (Ge–Te, the film's atom first); contacts within 1.17 times their covalent radii and 0.7 Å of both atoms' shortest: Ge–Te 6.6 per nm² at 2.63–3.01 Å, Ta–Te 6.6 per nm² at 2.77–2.94 Å", "structure": {"cell_A": [[-8.933, 0.0, 0.0], [-4.467, -11.901, 0.0], [0.0, 0.0, 48.0]], "symbols": "Te Te Te Te Te Te Te Te Te Te Te Te Te Te Te Te Te Te Te Te Te Te Te Te Te Te Te Te Te Te Te Te Te Te Te Te Te Te Te Te Te Te Te Te Te Te Te Te Te Te Te Te Te Te Te Te Te Te Te Te Te Te Te Te Te Te Te Te Te Te Te Te Ta Ge Ge Ta Ge Ge Ta Ge Ge Ta Ge Ge Ta Ge Ge Ta Ge Ge Ta Ge Ge Ta Ge Ge Ta Ge Ge Ta Ge Ge Ta Ge Ge Ta Ge Ge Ta Ge Ge Ta Ge Ge Ta Ge Ge Ta Ge Ge Ta Ge Ge Ta Ge Ge Ta Ge Ge Ta Ge Ge Ta Ge Ge Ta Ge Ge Ta Ge Ge Ta Ge Ge Ta Ge Ge Ta Ge Ge Ta Ge Ge Ta Ge Ge Ta Ge Ge Ta Ge Ge", "substrate_atoms": 72, "positions_from_the_learned_potential_A": [[-6.18, -6.06, 6.53], [-7.86, -4.05, 7.44], [-6.12, -2.07, 8.55], [-8.36, -5.96, 10.45], [-5.65, -3.97, 11.46], [-8.34, -1.98, 12.49], [-6.11, -5.95, 14.3], [-7.88, -3.97, 15.33], [-6.11, -1.98, 16.36], [-8.34, -5.95, 18.17], [-5.65, -3.97, 19.2], [-8.34, -1.98, 20.23], [-6.11, -5.95, 22.04], [-7.88, -3.97, 23.07], [-6.02, -1.78, 24.2], [-8.18, -6.0, 25.53], [-5.27, -4.45, 27.51], [-8.29, -2.37, 27.52], [-10.65, -6.06, 6.53], [-3.4, -4.05, 7.44], [-1.65, -2.07, 8.55], [-3.89, -5.96, 10.45], [-10.12, -3.97, 11.46], [-3.87, -1.98, 12.49], [-10.57, -5.95, 14.3], [-3.42, -3.97, 15.33], [-1.64, -1.98, 16.36], [-3.87, -5.95, 18.17], [-10.12, -3.97, 19.2], [-3.87, -1.98, 20.23], [-10.57, -5.95, 22.04], [-3.42, -3.97, 23.07], [-1.71, -1.93, 24.09], [-3.84, -6.35, 26.06], [-10.34, -4.4, 26.52], [-3.0, -1.23, 28.08], [-1.72, -0.11, 6.53], [-7.86, -10.0, 7.44], [-6.12, -8.02, 8.55], [-3.89, -0.01, 10.45], [-5.65, -9.92, 11.46], [-8.34, -7.93, 12.49], [-1.64, 0.0, 14.3], [-7.88, -9.92, 15.33], [-6.11, -7.93, 16.36], [-3.87, 0.0, 18.17], [-5.65, -9.92, 19.2], [-8.34, -7.93, 20.23], [-1.64, 0.0, 22.04], [-7.88, -9.92, 23.07], [-5.89, -7.76, 24.3], [-9.01, -11.08, 25.5], [-5.67, -10.05, 27.4], [-8.1, -7.92, 27.74], [-6.18, -0.11, 6.53], [-12.33, -10.0, 7.44], [-10.58, -8.02, 8.55], [-8.36, -0.01, 10.45], [-10.12, -9.92, 11.46], [-3.87, -7.93, 12.49], [-6.11, 0.0, 14.3], [-12.35, -9.92, 15.33], [-10.57, -7.93, 16.36], [-8.34, 0.0, 18.17], [-10.12, -9.92, 19.2], [-3.87, -7.93, 20.23], [-6.11, 0.0, 22.04], [-12.35, -9.92, 23.07], [-10.47, -8.02, 24.07], [-13.18, -11.84, 25.85], [-6.08, -0.02, 27.9], [-11.7, -8.59, 28.56], [-6.97, -10.97, 41.18], [-4.09, -1.43, 41.47], [-5.39, -8.63, 41.47], [-2.51, -1.45, 39.2], [-8.51, -10.96, 39.13], [-5.44, -10.98, 39.13], [-4.74, -0.26, 36.92], [-7.77, -9.78, 36.92], [-1.72, -0.26, 36.92], [-6.98, -10.96, 34.67], [-4.0, -1.46, 34.68], [-5.43, -8.57, 34.62], [-2.5, -1.47, 32.49], [-8.38, -10.95, 32.44], [-5.45, -10.94, 32.48], [-4.63, -0.32, 30.26], [-7.67, -9.81, 30.12], [-1.69, -0.26, 30.22], [-11.44, -8.59, 41.18], [-13.02, -10.95, 41.47], [-9.86, -6.24, 41.47], [-11.44, -10.97, 39.2], [-4.04, -8.58, 39.13], [-9.91, -8.6, 39.13], [-4.74, -9.78, 36.92], [-3.3, -7.4, 36.92], [-10.65, -9.78, 36.92], [-11.46, -8.58, 34.64], [-12.94, -10.97, 34.7], [-9.92, -6.19, 34.7], [-11.46, -10.95, 32.54], [-3.9, -8.51, 32.24], [-9.91, -8.56, 32.5], [-4.88, -9.8, 30.16], [-2.76, -6.33, 29.97], [-10.33, -9.87, 30.39], [-2.5, -3.83, 41.18], [-4.09, -6.19, 41.47], [-0.93, -1.48, 41.47], [-2.51, -6.21, 39.2], [-4.04, -3.82, 39.13], [-9.91, -3.84, 39.13], [-4.74, -5.02, 36.92], [-3.3, -2.64, 36.92], [-10.65, -5.02, 36.92], [-2.5, -3.83, 34.66], [-4.04, -6.22, 34.69], [-1.01, -1.44, 34.67], [-2.51, -6.23, 32.59], [-4.01, -3.84, 32.46], [-10.01, -3.92, 32.32], [-4.92, -4.92, 30.22], [-3.05, -2.92, 30.15], [-9.88, -4.84, 29.14], [-6.97, -6.21, 41.18], [-8.56, -8.57, 41.47], [-5.39, -3.86, 41.47], [-6.97, -8.59, 39.2], [-8.51, -6.2, 39.13], [-5.44, -6.22, 39.13], [-9.21, -7.4, 36.92], [-7.77, -5.02, 36.92], [-6.18, -7.4, 36.92], [-6.98, -6.2, 34.64], [-8.43, -8.59, 34.7], [-5.47, -3.82, 34.69], [-7.0, -8.58, 32.49], [-8.47, -6.14, 32.41], [-5.49, -6.27, 32.41], [-9.16, -7.39, 30.22], [-7.59, -5.07, 30.2], [-6.09, -7.39, 30.06], [-6.97, -1.45, 41.18], [-8.56, -3.81, 41.47], [-9.86, -11.01, 41.47], [-6.97, -3.83, 39.2], [-8.51, -1.44, 39.13], [-5.44, -1.46, 39.13], [-9.21, -2.64, 36.92], [-7.77, -0.26, 36.92], [-6.18, -2.64, 36.92], [-6.97, -1.44, 34.66], [-8.52, -3.83, 34.66], [-9.91, -10.95, 34.67], [-6.98, -3.82, 32.55], [-8.45, -1.42, 32.47], [-5.48, -1.47, 32.44], [-9.11, -2.56, 30.25], [-7.82, -0.15, 30.15], [-6.25, -2.57, 30.21]], "relaxed_positions_A": [[-6.18, -6.06, 6.53], [-7.86, -4.05, 7.44], [-6.12, -2.07, 8.55], [-8.36, -5.96, 10.45], [-5.65, -3.97, 11.46], [-8.34, -1.98, 12.49], [-6.11, -5.95, 14.3], [-7.88, -3.97, 15.33], [-6.11, -1.98, 16.36], [-8.34, -5.95, 18.17], [-5.65, -3.97, 19.2], [-8.34, -1.98, 20.23], [-6.11, -5.95, 22.04], [-7.88, -3.97, 23.07], [-6.06, -1.86, 24.13], [-8.26, -6.04, 25.59], [-5.28, -4.5, 27.57], [-8.18, -2.39, 27.57], [-10.65, -6.06, 6.53], [-3.4, -4.05, 7.44], [-1.65, -2.07, 8.55], [-3.89, -5.96, 10.45], [-10.12, -3.97, 11.46], [-3.87, -1.98, 12.49], [-10.57, -5.95, 14.3], [-3.42, -3.97, 15.33], [-1.64, -1.98, 16.36], [-3.87, -5.95, 18.17], [-10.12, -3.97, 19.2], [-3.87, -1.98, 20.23], [-10.57, -5.95, 22.04], [-3.42, -3.97, 23.07], [-1.73, -1.91, 24.1], [-3.83, -6.39, 26.07], [-10.4, -4.51, 26.53], [-2.83, -1.17, 28.12], [-1.72, -0.11, 6.53], [-7.86, -10.0, 7.44], [-6.12, -8.02, 8.55], [-3.89, -0.01, 10.45], [-5.65, -9.92, 11.46], [-8.34, -7.93, 12.49], [-1.64, 0.0, 14.3], [-7.88, -9.92, 15.33], [-6.11, -7.93, 16.36], [-3.87, 0.0, 18.17], [-5.65, -9.92, 19.2], [-8.34, -7.93, 20.23], [-1.64, 0.0, 22.04], [-7.88, -9.92, 23.07], [-5.92, -7.81, 24.22], [-8.93, -11.04, 25.44], [-5.65, -10.2, 27.5], [-8.04, -7.93, 27.83], [-6.18, -0.11, 6.53], [-12.33, -10.0, 7.44], [-10.58, -8.02, 8.55], [-8.36, -0.01, 10.45], [-10.12, -9.92, 11.46], [-3.87, -7.93, 12.49], [-6.11, 0.0, 14.3], [-12.35, -9.92, 15.33], [-10.57, -7.93, 16.36], [-8.34, 0.0, 18.17], [-10.12, -9.92, 19.2], [-3.87, -7.93, 20.23], [-6.11, 0.0, 22.04], [-12.35, -9.92, 23.07], [-10.44, -7.99, 24.04], [-13.09, -11.93, 25.87], [-5.98, -0.01, 27.99], [-11.7, -8.58, 28.56], [-6.95, -10.95, 41.29], [-4.07, -1.41, 41.57], [-5.37, -8.6, 41.57], [-2.49, -1.43, 39.3], [-8.48, -10.94, 39.23], [-5.42, -10.96, 39.23], [-4.72, -0.24, 37.02], [-7.75, -9.76, 37.02], [-1.7, -0.23, 37.03], [-6.95, -10.94, 34.76], [-3.99, -1.45, 34.76], [-5.41, -8.54, 34.7], [-2.49, -1.45, 32.55], [-8.4, -10.92, 32.54], [-5.42, -10.92, 32.56], [-4.52, -0.33, 30.33], [-7.64, -9.76, 30.19], [-1.65, -0.24, 30.32], [-11.42, -8.57, 41.29], [-13.0, -10.93, 41.57], [-9.84, -6.22, 41.57], [-11.42, -10.95, 39.3], [-4.02, -8.56, 39.23], [-9.89, -8.58, 39.23], [-4.72, -9.76, 37.02], [-3.28, -7.38, 37.02], [-10.63, -9.75, 37.03], [-11.44, -8.57, 34.74], [-12.92, -10.96, 34.76], [-9.9, -6.16, 34.78], [-11.4, -10.96, 32.57], [-3.94, -8.49, 32.33], [-9.93, -8.55, 32.54], [-4.85, -9.79, 30.24], [-2.74, -6.34, 30.02], [-10.32, -9.88, 30.38], [-2.48, -3.81, 41.29], [-4.07, -6.17, 41.57], [-0.91, -1.46, 41.57], [-2.49, -6.19, 39.3], [-4.02, -3.8, 39.23], [-9.89, -3.82, 39.23], [-4.72, -5.0, 37.02], [-3.28, -2.62, 37.02], [-10.63, -4.99, 37.03], [-2.48, -3.81, 34.76], [-4.01, -6.21, 34.77], [-0.98, -1.41, 34.75], [-2.46, -6.22, 32.66], [-3.99, -3.83, 32.54], [-9.96, -3.89, 32.38], [-4.9, -4.91, 30.3], [-3.09, -2.89, 30.22], [-9.9, -4.82, 29.19], [-6.95, -6.19, 41.29], [-8.53, -8.55, 41.57], [-5.37, -3.84, 41.57], [-6.95, -8.57, 39.3], [-8.48, -6.18, 39.23], [-5.42, -6.2, 39.23], [-9.19, -7.38, 37.02], [-7.75, -5.0, 37.02], [-6.16, -7.37, 37.03], [-6.95, -6.19, 34.76], [-8.45, -8.58, 34.76], [-5.44, -3.79, 34.77], [-6.99, -8.53, 32.53], [-8.45, -6.1, 32.51], [-5.46, -6.23, 32.5], [-9.1, -7.37, 30.33], [-7.58, -5.02, 30.26], [-6.01, -7.39, 30.09], [-6.95, -1.43, 41.29], [-8.53, -3.79, 41.57], [-9.84, -10.98, 41.57], [-6.95, -3.81, 39.3], [-8.48, -1.41, 39.23], [-5.42, -1.44, 39.23], [-9.19, -2.62, 37.02], [-7.75, -0.24, 37.02], [-6.16, -2.61, 37.03], [-6.94, -1.42, 34.75], [-8.5, -3.83, 34.74], [-9.89, -10.92, 34.75], [-6.95, -3.79, 32.61], [-8.46, -1.42, 32.53], [-5.45, -1.46, 32.5], [-9.11, -2.54, 30.26], [-7.8, -0.19, 30.16], [-6.24, -2.55, 30.25]], "largest_force_eV_per_A": 0.065}, "notes_on_the_results": {"warnings": ["The joined cell has rearranged, moving an atom of Te in Te by 2.3 Å and an atom of Ge in TaGe₂ by 1.3 Å, and another search could end elsewhere."]}, "run_times": ["structure search with the learned potential PET-MAD and D3 (162 atoms): 459 s on 16 vCPUs (AMD EPYC).", "r²SCAN+rVV10 potentials and edges of a bulk crystal in our DFT code (3 atoms): 4 s on 16 vCPUs (AMD EPYC).", "HSE06 band edges of a bulk crystal in our DFT code (3 atoms): 7 s on 16 vCPUs (AMD EPYC).", "r²SCAN+rVV10 relaxation of a slab in our DFT code, 3 runs (72 to 162 atoms): 102 to 1,245 s each on 16 vCPUs (Intel Xeon).", "r²SCAN+rVV10 single point of a slab in our DFT code (162 atoms): 362 s on 60 vCPUs (Intel Xeon).", "r²SCAN+rVV10 single point of a slab in our DFT code, 2 runs (72 to 90 atoms): 107 to 141 s each on 16 vCPUs (AMD EPYC, Intel Xeon)."]}